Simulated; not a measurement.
{"material": "amorphous Si₉₅Sc₅ oxynitride with 12% N", "family": "silicate, aluminate and oxynitride glasses", "design": {"Al": 0, "Mg": 0, "Sr": 0, "La": 0, "Y": 0, "Sc": 5, "Ta": 0, "Ti": 0, "nitrogen": 12}, "nominal_atomic_percent": {"Si": 33.18, "Sc": 1.75, "O": 57.27, "N": 7.81}, "method": "One small cell of this glass, which a learned potential quenched from the melt. r²SCAN in the DFT code relaxed the atoms without spin, in a cell whose volume the potential had set, and HSE06 was run on the result. A gap lies between a cell's highest filled and lowest empty levels at Γ, so tail and defect states count. The formation energy is from the elements' crystals and O₂ and N₂ molecules, with no correction. The quench is many orders of magnitude faster than any real melt's, and the glass has no hydrogen or pores, so a deposited film may be denser or lighter. This composition may crystallise, unmix or lose nitrogen when it is really melted.", "check_against_measurements": "None of these values has been checked against measurements.", "atoms_in_the_cell": {"N": 6, "O": 46, "Sc": 2, "Si": 26}, "shows_crystalline_order": false, "formation_energy_ev_per_atom": -2.717, "r2scan_gap_ev": 3.791, "hse06_gap_ev": 4.925, "relaxation": {"converged": true, "steps": 7, "energy_change_ev": -0.083, "largest_force_left_ev_per_angstrom": 0.034}, "structure_from_the_learned_potential": {"cubic_cell_side_angstrom": 10.411, "positions_angstrom": {"N": [[9.536, 9.555, 9.671], [8.862, 9.017, 7.185], [1.808, 7.013, 8.33], [3.991, 2.613, 10.259], [5.846, 8.705, 10.08], [6.466, 1.104, 0.9]], "O": [[6.145, 9.23, 7.349], [8.786, 7.762, 4.121], [8.001, 1.092, 8.339], [3.053, 3.456, 2.484], [2.472, 8.231, 6.099], [10.133, 9.129, 2.067], [4.949, 0.784, 4.096], [9.227, 6.073, 7.979], [0.313, 6.715, 2.703], [6.333, 6.163, 0.819], [7.14, 10.02, 5.156], [3.922, 8.867, 8.302], [7.34, 1.623, 3.484], [8.627, 3.587, 7.382], [4.044, 6.518, 9.979], [0.645, 4.77, 6.574], [5.219, 0.688, 8.97], [4.44, 3.552, 4.812], [6.235, 4.721, 6.412], [5.159, 9.473, 2.156], [3.276, 0.957, 1.919], [1.283, 2.515, 0.809], [3.062, 9.5, 3.79], [0.648, 8.861, 4.449], [2.281, 1.901, 8.125], [1.567, 9.67, 8.145], [6.915, 7.242, 5.874], [4.242, 6.334, 6.729], [9.468, 2.902, 9.678], [1.95, 0.395, 5.863], [1.652, 6.087, 0.459], [6.219, 6.524, 8.502], [6.279, 2.088, 5.902], [6.703, 2.968, 9.33], [2.667, 5.373, 4.395], [10.05, 4.622, 1.186], [6.791, 3.695, 1.838], [9.037, 2.245, 1.675], [4.42, 3.166, 7.502], [2.618, 4.517, 8.868], [8.782, 5.392, 5.449], [9.644, 7.218, 0.366], [10.296, 0.949, 7.539], [4.822, 5.256, 2.786], [7.755, 9.075, 1.405], [7.215, 5.857, 3.375]], "Sc": [[2.296, 5.859, 6.253], [10.009, 7.717, 8.549]], "Si": [[3.702, 4.429, 3.628], [9.16, 10.363, 8.222], [5.32, 3.378, 6.165], [10.177, 8.12, 3.342], [4.104, 0.01, 2.957], [2.039, 9.406, 5.012], [2.562, 6.034, 9.519], [5.616, 6.958, 9.985], [6.312, 9.716, 1.021], [6.442, 1.012, 4.685], [5.619, 1.901, 10.0], [2.894, 2.411, 1.251], [6.303, 5.227, 2.168], [8.204, 2.685, 8.66], [7.42, 2.171, 1.958], [2.513, 8.418, 7.756], [9.473, 4.914, 6.881], [0.214, 6.127, 1.189], [5.809, 6.195, 6.956], [7.945, 6.484, 4.654], [9.23, 8.868, 0.728], [3.31, 3.039, 8.695], [1.457, 0.724, 7.405], [7.398, 8.979, 6.39], [5.321, 9.529, 8.68], [10.124, 3.044, 0.74]]}}, "structure_relaxed_by_dft": {"cubic_cell_side_angstrom": 10.411, "positions_angstrom": {"N": [[9.531, 9.54, 9.673], [8.878, 9.019, 7.179], [1.797, 7.026, 8.341], [3.985, 2.597, 10.235], [5.833, 8.709, 10.1], [6.452, 1.108, 0.906]], "O": [[6.167, 9.207, 7.356], [8.795, 7.747, 4.14], [7.999, 1.08, 8.368], [3.079, 3.442, 2.472], [2.476, 8.253, 6.111], [10.122, 9.132, 2.088], [4.936, 0.813, 4.097], [9.179, 6.065, 7.964], [0.31, 6.699, 2.708], [6.343, 6.157, 0.81], [7.123, 10.024, 5.17], [3.935, 8.858, 8.309], [7.332, 1.614, 3.489], [8.656, 3.561, 7.381], [4.037, 6.499, 9.98], [0.645, 4.82, 6.565], [5.248, 0.689, 8.951], [4.465, 3.606, 4.802], [6.255, 4.737, 6.434], [5.18, 9.472, 2.187], [3.299, 0.948, 1.904], [1.279, 2.512, 0.821], [3.056, 9.512, 3.783], [0.664, 8.81, 4.46], [2.276, 1.926, 8.086], [1.588, 9.688, 8.142], [6.936, 7.245, 5.888], [4.256, 6.341, 6.686], [9.478, 2.906, 9.689], [1.907, 0.401, 5.848], [1.639, 6.038, 0.451], [6.205, 6.539, 8.506], [6.273, 2.097, 5.904], [6.717, 2.969, 9.335], [2.635, 5.368, 4.348], [10.031, 4.613, 1.204], [6.786, 3.693, 1.867], [9.03, 2.23, 1.68], [4.411, 3.21, 7.481], [2.608, 4.515, 8.865], [8.785, 5.362, 5.433], [9.652, 7.218, 0.379], [10.292, 0.969, 7.567], [4.803, 5.276, 2.754], [7.758, 9.094, 1.415], [7.204, 5.866, 3.37]], "Sc": [[2.296, 5.866, 6.203], [9.984, 7.688, 8.549]], "Si": [[3.7, 4.439, 3.606], [9.166, 10.358, 8.231], [5.335, 3.405, 6.151], [10.177, 8.106, 3.34], [4.112, 0.014, 2.962], [2.04, 9.412, 5.018], [2.548, 6.03, 9.511], [5.602, 6.957, 9.993], [6.314, 9.719, 1.038], [6.432, 1.015, 4.692], [5.627, 1.896, 9.989], [2.895, 2.398, 1.245], [6.296, 5.23, 2.167], [8.223, 2.671, 8.665], [7.418, 2.17, 1.973], [2.521, 8.42, 7.773], [9.475, 4.906, 6.878], [0.208, 6.114, 1.194], [5.805, 6.208, 6.963], [7.952, 6.466, 4.658], [9.237, 8.874, 0.735], [3.307, 3.05, 8.672], [1.445, 0.726, 7.4], [7.417, 8.968, 6.387], [5.337, 9.518, 8.682], [10.113, 3.04, 0.757]]}}, "run_times": ["a learned potential's quench at 7 K/ps in LAMMPS, 4 melts to a run, 4 runs (398 atoms): 4,604 to 5,742 s each on 4 vCPUs (AMD EPYC).", "a learned potential's quench of 6 small cells in LAMMPS (80 atoms): 243 s on 4 vCPUs (AMD EPYC).", "r²SCAN relaxation, 6 runs (80 to 83 atoms): 16 to 62 s each on 16 vCPUs (AMD EPYC, Intel Xeon).", "r²SCAN single point, 6 runs (80 to 83 atoms): 6 to 21 s each on 16 vCPUs (AMD EPYC, Intel Xeon).", "HSE06 single point, 6 runs (80 to 83 atoms): 17 to 35 s each on 16 vCPUs (AMD EPYC, Intel Xeon)."]}